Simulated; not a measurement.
{"material": "P4/mmm MnPt(110) on R-3m RbDyS₂(0001)", "family": "metals on semiconductors and insulators", "design": {"substrate": "RbDyS2", "film": "MnPt", "fit": 1}, "method": "One abrupt interface between two stoichiometric slabs in vacuum, at 0 K, with the film strained to the substrate. Indices are on the axes of each space group's standard setting. Each crystal was relaxed beforehand in r²SCAN+rVV10 in VASP. The learned potential PET-MAD ranked its faces and endings, and with D3 chose the arrangement, and but for magnetic metals and some other magnets set the film's thinning and inner displacements and each slab's far face, which DFT holds as they are. r²SCAN+rVV10 in our DFT code (PAW, 480 eV, dipole correction) relaxed up to 6 Å on each side of the interface, and the same atoms of each slab alone, for up to three pairs of endings. The values are those of the pair with the highest work of separation less the cost of its two cuts, which is the potential's less what the bare slabs gain in DFT. Band edges are those of the unstrained bulk crystals in HSE06, plus any spin–orbit shift from r²SCAN in VASP, lined up by the atoms' potentials in each slab's middle, and followed to the interface along any field there.", "check_against_measurements": {"summary": "The barriers were compared with published measurements on 249 pairs, whatever face was measured and with a pair's two barriers related by its measured gap, and were 0.45 eV off for electrons and 0.53 for holes (root mean square), with the largest misses on wide gaps. Their differences between two substrates under one metal beat predicting none, though for electrons only narrowly without the gaps of over 5 eV, but those between two metals on one substrate didn't: they were 0.44 eV off against 0.38, though 70% of those measured at 0.2 eV or more had the right sign. The works were compared with those of 62 pairs, mostly from liquid drops on ceramics or glass and then raised by 28% (the median by which the solid metals' calculated surface energies exceed their liquids' measured surface tensions), and were 0.76 J/m² too high on average, most of all on nitrides, SiC and diamond, and their differences were worse than predicting none (1.04 against 0.54 J/m²). The dipole is unchecked. Where two metals' barriers were calculated to differ by 0.65 eV or more, the measured difference was typically a third of that, so a ranking of metals is the calculation's, and may not hold in real contacts. The 25 electron barriers that were calculated at 0.6 eV or less, with 1.5 eV or more for holes, were 0.5 eV too low on average. About a fifth of the library was added after this comparison: most of its magnets, ordered alloys and semimetals, every crystal of over 24 atoms, and those with Pr, Nd or a noble gas. Eleven electron barriers with those metals, seven of them Cr's, were then 0.77 eV off, or 0.43 without Cr on BN, which was 2.2 eV too low. Three more were stopped unfinished.", "properties": {"electron barrier": {"bar": "missed, with an error in a change of substrate of 0.63 eV, against a bar of 0.40 and 1.31 for predicting no change", "least_change_taken_as_resolved": "0.65 eV"}, "hole barrier": {"bar": "missed, with an error in a change of substrate of 0.80 eV, against a bar of 0.40 and 1.71 for predicting no change", "least_change_taken_as_resolved": "0.8 eV"}}, "failed": {"a barrier's change between two metals on one substrate": "an error of 0.44 eV, against a bar of 0.40 and 0.38 for predicting no change", "work of separation": "an error in a change of 1.04 J/m², against a bar of 0.45 and 0.54 for predicting no change"}}, "known_limit": "Against measurements of liquid metals on crystals with a gap, this method's works of separation did worse than predicting no change. They are those of ideal, clean faces, and can be many times the measured ones, above all on diamond, SiC and nitrides. Where our DFT code holds a lanthanide's 4f shell in the core, it uses pslibrary's PAW files with an added f projector. That projector was set by agreement with VASP, so a repeat in VASP isn't wholly independent.", "warnings": ["r²SCAN often makes a magnetic metal's moments too large, as it may MnPt's.", "The 4f electrons of Dy are held in the core, as for a trivalent atom, by pslibrary's PAW files with an added f projector that was set by agreement with VASP.", "Nothing tests how far the two crystals would react in time, or whether this interface could be grown. Other faces, endings or oxygen contents can give very different values."], "caution": "Some of these results are doubtful; see the notes after them.", "substrate": {"formula": "RbDyS2", "space_group": "R-3m", "lattice_lengths_A": [4.041, 4.041, 22.827], "face": "(0001)", "cells_in_the_ending": 2, "outer_planes_before_relaxing": "Rb, S₂ at 2.3 Å", "on_the_relaxed_bare_face": "each element's outermost atom lies at a depth of 0.0 Å for Rb, 2.0 Å for S and 3.5 Å for Dy", "hse06_gap_eV": 3.14, "r2scan_rvv10_gap_without_spin_orbit_coupling_eV": 2.6, "spin_orbit_coupling_included": true, "bare_ionisation_energy_eV": 2.13, "bare_electron_affinity_eV": -1.01}, "film": {"formula": "MnPt", "space_group": "P4/mmm", "lattice_lengths_A": [2.826, 2.826, 3.649], "face": "(110)", "cells_in_the_ending": 1, "outer_planes_before_relaxing": "MnPt, MnPt at 2.0 Å", "on_the_relaxed_bare_face": "each element's outermost atom lies at a depth of 0.0 Å for Mn and 0.2 Å for Pt", "note": "The lattice lengths are the unstrained crystal's, and the bare levels the strained film's.", "bare_work_function_eV": 4.63}, "fit": "2 cells of MnPt(110) on 2 of RbDyS₂(0001), with [1-10] along [11-20], in 28.3 Å² and 48 atoms; the film is strained by +1.1% and −4.1% in the plane and +1.6% along its normal", "values": {"electron_barrier_eV": 2.86, "hole_barrier_eV": 0.28, "work_of_separation_J_per_m2": 0.38, "shortest_distance_across_A": 3.78, "interface_dipole_eV": 2.78}, "standard_errors": {"electron_barrier_eV": 0.2, "hole_barrier_eV": 0.2, "interface_dipole_eV": 0.2}, "definitions": {"electron_barrier_eV": "The substrate's conduction edge less the Fermi level.", "hole_barrier_eV": "The Fermi level less the substrate's valence edge.", "work_of_separation_J_per_m2": "The energy to part the interface into two relaxed slabs, with the film still strained.", "shortest_distance_across_A": "The shortest distance between an atom of the substrate and one of the film.", "interface_dipole_eV": "How far joining raises the film's levels against the substrate's, from where a common vacuum level puts them.", "standard_errors": "Rough allowances for tied endings, a field in a slab, charge in r²SCAN's bands or a semimetal's gap on the k-mesh. They aren't statistical, and leave out the method's own error."}, "search": ["the learned potential PET-MAD, with D3's dispersion, relaxed 32 placings, and has a work of separation of 0.52 J/m² for this one", "RbDyS₂(0001) is made neutral by a partly filled outer plane, and ends, before relaxing and in 2 cells of its face, in Rb, S₂ at 2.3 Å", "MnPt ends, before relaxing and in one cell of its face, in MnPt, MnPt at 2.0 Å", "MnPt's (110) is (100) on the fcc-like axes that are often used for it", "the potential has no spin, and was given Y in place of Dy and V in place of Mn", "in the search, magnetic MnPt kept its bulk's structure throughout"], "other_endings": [], "bonding": "shortest distance across 3.78 Å (Pt–Rb, the film's atom first); contacts within 1.17 times their covalent radii and 0.7 Å of both atoms' shortest: Pt–Rb 7.1 per nm² at 3.78–3.84 Å, Mn–Rb 7.1 per nm² at 3.82–3.85 Å", "magnetism": ["bulk MnPt is antiferromagnetic, with 4.0 µB on Mn, which came lowest from 6 collinear starts in VASP's r²SCAN before it was relaxed, by 72 meV for each magnetic atom; longer and non-collinear orders weren't tried, and the real crystal's may differ", "in our DFT code's spheres, which differ from VASP's, its magnetic atoms nearest the interface have 4.2 µB on Mn, against 4.2 µB on Mn at the bare face; inside the slab they have 4.0 µB on Mn", "MnPt's cells are counted as magnetic ones, and its slab's moments needn't cancel", "with spins started as in the bulk, the joined cell has −0.2 µB, and its parts 0.0"], "moments_of_the_structures_atoms_bohr_magnetons": [-0.0, -0.0, -0.0, 0.0, -0.0, -0.0, -0.0, -0.0, -0.0, -0.0, -0.0, 0.0, 0.0, -0.0, -0.0, -0.0, -0.0, -0.0, -0.0, -0.0, 0.0, -0.01, -0.0, -0.01, -0.05, -4.2, 4.02, -0.0, -0.01, -4.02, 4.02, 0.0, -0.02, -3.97, 4.25, -0.01, -0.05, -4.2, 4.01, -0.0, -0.01, -4.02, 4.02, 0.0, -0.02, -3.97, 4.17, -0.01], "structure": {"cell_A": [[-2.021, 3.5, 0.0], [-6.062, -3.5, 0.0], [0.0, 0.0, 50.4]], "symbols": "Rb S S Dy Dy S S Rb Rb S S Dy Dy S S Rb Rb S S Dy Dy S S Rb Pt Mn Mn Pt Pt Mn Mn Pt Pt Mn Mn Pt Pt Mn Mn Pt Pt Mn Mn Pt Pt Mn Mn Pt", "substrate_atoms": 24, "positions_from_the_learned_potential_A": [[-4.07, -0.02, 7.3], [-6.06, -1.16, 9.37], [-2.03, -1.17, 9.35], [-2.01, 1.17, 10.81], [-4.06, -2.34, 10.85], [-4.03, 0.01, 12.32], [-0.02, -0.01, 12.32], [-4.04, 2.33, 14.63], [-6.06, -1.17, 14.63], [-6.06, 1.17, 16.96], [-2.02, 1.17, 16.96], [-2.02, 3.5, 18.43], [-4.04, -0.0, 18.43], [-4.04, 2.33, 19.9], [-6.06, -1.17, 19.9], [-2.02, 1.17, 22.24], [-6.06, 1.17, 22.24], [-4.06, -0.01, 24.47], [-6.05, -3.49, 24.47], [-6.08, -1.17, 26.03], [-2.01, -1.16, 25.98], [-2.03, 1.17, 27.42], [-4.03, -2.32, 27.44], [-4.02, 0.02, 29.61], [-1.46, -0.79, 43.1], [-7.02, -1.67, 43.1], [-6.01, -3.42, 41.07], [-2.47, 0.96, 41.07], [-1.46, -0.79, 39.04], [-7.02, -1.67, 39.04], [-6.01, -3.42, 37.01], [-2.47, 0.96, 37.01], [-1.46, -0.79, 34.98], [-7.02, -1.67, 34.98], [-6.01, -3.42, 32.95], [-2.47, 0.96, 32.95], [-4.5, -2.54, 43.1], [-3.99, 0.08, 43.1], [-2.98, -1.67, 41.07], [-5.51, -0.79, 41.07], [-4.5, -2.54, 39.04], [-3.99, 0.08, 39.04], [-2.98, -1.67, 37.01], [-5.51, -0.79, 37.01], [-4.5, -2.54, 34.98], [-3.99, 0.08, 34.98], [-2.98, -1.67, 32.95], [-5.51, -0.79, 32.95]], "relaxed_positions_A": [[-4.07, -0.02, 7.3], [-6.06, -1.16, 9.37], [-2.03, -1.17, 9.35], [-2.01, 1.17, 10.81], [-4.06, -2.34, 10.85], [-4.03, 0.01, 12.32], [-0.02, -0.01, 12.32], [-4.04, 2.33, 14.63], [-6.06, -1.17, 14.63], [-6.06, 1.17, 16.96], [-2.02, 1.17, 16.96], [-2.02, 3.5, 18.43], [-4.04, 0.0, 18.43], [-4.04, 2.33, 19.9], [-6.06, -1.17, 19.9], [-2.02, 1.17, 22.24], [-6.06, 1.17, 22.24], [-4.05, -0.0, 24.55], [-6.05, -3.49, 24.56], [-6.08, -1.17, 26.06], [-2.01, -1.16, 26.02], [-2.03, 1.16, 27.47], [-4.03, -2.33, 27.49], [-4.03, 0.01, 29.63], [-1.47, -0.8, 43.1], [-7.02, -1.68, 43.1], [-6.01, -3.42, 41.07], [-2.48, 0.95, 41.07], [-1.47, -0.8, 39.04], [-7.02, -1.68, 39.04], [-6.01, -3.43, 37.0], [-2.47, 0.95, 36.99], [-1.45, -0.8, 34.96], [-7.02, -1.68, 34.94], [-6.01, -3.43, 32.77], [-2.48, 0.94, 33.02], [-4.5, -2.55, 43.1], [-3.99, 0.07, 43.1], [-2.98, -1.68, 41.07], [-5.51, -0.8, 41.07], [-4.5, -2.55, 39.04], [-3.99, 0.07, 39.04], [-2.98, -1.68, 36.99], [-5.51, -0.8, 36.99], [-4.51, -2.56, 34.97], [-3.99, 0.07, 34.95], [-2.98, -1.68, 32.89], [-5.5, -0.8, 33.02]], "largest_force_eV_per_A": 0.05}, "notes_on_the_results": {"warnings": ["RbDyS₂'s bare levels, and so the dipole, are those of its partly filled plane, and may be far from a real surface's. So may the line-up, where the crystals hardly bond.", "The Fermi level has reached r²SCAN's own valence band, whose carriers hold it back, so the barriers are less sure. The edges are read just behind the relaxed atoms."]}, "run_times": ["structure search with the learned potential PET-MAD and D3 (48 atoms): 79 s on 16 vCPUs (AMD EPYC).", "r²SCAN+rVV10 potentials and edges of a bulk crystal in our DFT code (4 atoms): 4 s on 16 vCPUs (AMD EPYC).", "HSE06 band edges of a bulk crystal in our DFT code (4 atoms): 16 s on 16 vCPUs (AMD EPYC).", "r²SCAN+rVV10 relaxation of a slab in our DFT code, 3 runs (24 to 48 atoms): 25 to 283 s each on 16 vCPUs (AMD EPYC, Intel Xeon).", "r²SCAN+rVV10 single point of a slab in our DFT code, 3 runs (24 to 48 atoms): 39 to 439 s each on 16 vCPUs (AMD EPYC)."]}